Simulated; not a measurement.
{"material": "Pnma Ca₂Si(100) on P6₃/mmc WSe₂(0001)", "family": "junctions of semiconductors and insulators", "design": {"substrate": "WSe2", "film": "Ca2Si", "fit": 1}, "method": "One abrupt interface between two stoichiometric slabs in vacuum, at 0 K, with the film strained to the substrate. Indices are on the axes of each space group's standard setting. Each crystal was relaxed beforehand in r²SCAN+rVV10 in VASP. The learned potential PET-MAD ranked its faces and endings, and with D3 chose the arrangement, and but for magnetic metals and some other magnets set the film's thinning and inner displacements and each slab's far face, which DFT holds as they are. r²SCAN+rVV10 in our DFT code (PAW, 480 eV, dipole correction) relaxed up to 6 Å on each side of the interface, and the same atoms of each slab alone, for up to three pairs of endings. The values are those of the pair with the highest work of separation less the cost of its two cuts, which is the potential's less what the bare slabs gain in DFT. Band edges are those of the unstrained bulk crystals in HSE06, plus any spin–orbit shift from r²SCAN in VASP, lined up by the atoms' potentials in each slab's middle, and followed to the interface along any field there.", "check_against_measurements": {"summary": "The valence offsets were compared with published measurements on 103 pairs, whatever face was measured, and the conduction offsets on 40, many of them derived from measured gaps. They were 0.91 and 0.93 eV off (root mean square). Half of the valence offsets were within 0.38 eV, but 19 missed by over 1 eV, and the worst by 3.9 eV. Sorted afterwards, those with a face that is said to be made neutral by a partly filled plane, or with a warning of a field, did no better than predicting no change, and those with a gap of over 6 eV were about 1.2 eV off. The work and the dipole are unchecked. About a fifth of the library was added after this comparison: most of its magnets, ordered alloys and semimetals, every crystal of over 24 atoms, and those with Pr, Nd or a noble gas.", "properties": {"valence offset": {"bar": "missed, with a mean error in a change of 0.92 eV, against a bar of 0.35 and 1.76 for predicting no change", "least_change_taken_as_resolved": "0.95 eV"}, "conduction offset": {"bar": "missed, with a mean error in a change of 0.70 eV, against a bar of 0.35 and 1.42 for predicting no change", "least_change_taken_as_resolved": "0.95 eV"}}}, "warnings": ["Nothing tests how far the two crystals would react in time, or whether this interface could be grown. Other faces, endings or oxygen contents can give very different values."], "caution": "Some of these results are doubtful; see the notes after them.", "substrate": {"formula": "WSe2", "space_group": "P6_3/mmc", "lattice_lengths_A": [3.299, 3.299, 13.083], "face": "(0001)", "cells_in_the_ending": 1, "outer_planes_before_relaxing": "Se, W at 1.7 Å", "on_the_relaxed_bare_face": "each element's outermost atom lies at a depth of 0.0 Å for Se and 1.7 Å for W", "hse06_gap_eV": 1.42, "r2scan_rvv10_gap_without_spin_orbit_coupling_eV": 1.12, "spin_orbit_coupling_included": true, "bare_ionisation_energy_eV": 5.12, "bare_electron_affinity_eV": 3.7}, "film": {"formula": "Ca2Si", "space_group": "Pnma", "lattice_lengths_A": [7.59, 4.809, 8.998], "face": "(100)", "cells_in_the_ending": 1, "outer_planes_before_relaxing": "Ca, Ca at 1.0 Å, Si₂ at 1.8 Å, Ca at 2.5 Å (the cut goes through a plane of Ca₂, and leaves it partly filled, with Ca)", "on_the_relaxed_bare_face": "each element's outermost atom lies at a depth of 0.0 Å for Ca and 1.1 Å for Si", "note": "The lattice lengths are the unstrained crystal's, and the bare levels the strained film's.", "hse06_gap_eV": 0.68, "r2scan_rvv10_gap_without_spin_orbit_coupling_eV": 0.5, "spin_orbit_coupling_included": false, "bare_ionisation_energy_eV": 2.38, "bare_electron_affinity_eV": 1.7}, "fit": "2 cells of Ca₂Si(100) on 9 of WSe₂(0001), with [010] along [11-20], in 84.8 Å² and 180 atoms; the film is strained by +2.9% and −4.7% in the plane and +1.0% along its normal", "values": {"valence_offset_eV": 1.25, "conduction_offset_eV": 0.51, "work_of_separation_J_per_m2": 0.58, "shortest_distance_across_A": 2.94, "interface_dipole_eV": -1.49, "alignment": "staggered (type II), with the lower conduction edge in WSe₂ and the higher valence edge in Ca₂Si"}, "standard_errors": {"valence_offset_eV": 0.2, "conduction_offset_eV": 0.2, "interface_dipole_eV": 0.2}, "definitions": {"valence_offset_eV": "The film's valence edge less the substrate's.", "conduction_offset_eV": "The film's conduction edge less the substrate's.", "work_of_separation_J_per_m2": "The energy to part the interface into two relaxed slabs, with the film still strained.", "shortest_distance_across_A": "The shortest distance between an atom of the substrate and one of the film.", "interface_dipole_eV": "How far joining raises the film's levels against the substrate's, from where a common vacuum level puts them.", "standard_errors": "Rough allowances for tied endings, a field in a slab, charge in r²SCAN's bands or a semimetal's gap on the k-mesh. They aren't statistical, and leave out the method's own error."}, "search": ["the learned potential PET-MAD, with D3's dispersion, relaxed 32 placings, and has a work of separation of 0.94 J/m² for this one", "WSe₂ ends, before relaxing and in one cell of its face, in Se, W at 1.7 Å", "Ca₂Si ends, before relaxing and in one cell of its face, in Ca, Ca at 1.0 Å, Si₂ at 1.8 Å, Ca at 2.5 Å (the cut goes through a plane of Ca₂, and leaves it partly filled, with Ca)"], "other_endings": [], "bonding": "shortest distance across 2.94 Å (Ca–Se, the film's atom first); contacts within 1.17 times their covalent radii and 0.7 Å of both atoms' shortest: Ca–Se 11.8 per nm² at 2.94–3.44 Å", "structure": {"cell_A": [[9.898, 0.0, 0.0], [-4.949, 8.572, 0.0], [0.0, 0.0, 61.44]], "symbols": "Se W Se Se W Se Se W Se Se W Se Se W Se Se W Se Se W Se Se W Se Se W Se Se W Se Se W Se Se W Se Se W Se Se W Se Se W Se Se W Se Se W Se Se W Se Se W Se Se W Se Se W Se Se W Se Se W Se Se W Se Se W Se Se W Se Se W Se Se W Se Se W Se Se W Se Se W Se Se W Se Se W Se Se W Se Se W Se Se W Se Ca Ca Si Si Ca Ca Ca Ca Si Si Ca Ca Ca Ca Si Si Ca Ca Ca Ca Si Si Ca Ca Ca Ca Si Si Ca Ca Ca Ca Si Si Ca Ca Ca Ca Si Si Ca Ca Ca Ca Si Si Ca Ca Ca Ca Si Si Ca Ca Ca Ca Si Si Ca Ca Ca Ca Si Si Ca Ca Ca Ca Si Si Ca Ca", "substrate_atoms": 108, "positions_from_the_learned_potential_A": [[1.66, 0.95, 6.9], [0.0, 1.9, 8.57], [1.65, 0.95, 10.23], [-0.0, 1.9, 13.54], [1.65, 0.95, 15.21], [-0.0, 1.9, 16.88], [1.65, 0.95, 20.09], [-0.0, 1.9, 21.75], [1.65, 0.95, 23.42], [-0.02, 1.95, 26.74], [1.62, 1.0, 28.41], [-0.02, 1.96, 30.09], [0.01, 3.8, 6.9], [-1.65, 4.76, 8.57], [0.0, 3.8, 10.23], [-1.65, 4.76, 13.54], [-0.0, 3.81, 15.21], [-1.65, 4.76, 16.88], [-0.0, 3.81, 20.09], [-1.65, 4.76, 21.75], [-0.0, 3.81, 23.42], [-1.67, 4.8, 26.72], [-0.02, 3.85, 28.41], [-1.67, 4.81, 30.04], [-1.64, 6.66, 6.9], [-3.3, 7.61, 8.57], [-1.65, 6.66, 10.23], [-3.3, 7.62, 13.54], [-1.65, 6.67, 15.21], [-3.3, 7.62, 16.88], [-1.65, 6.67, 20.09], [-3.3, 7.62, 21.75], [-1.65, 6.67, 23.42], [-3.33, 7.67, 26.73], [-1.66, 6.72, 28.38], [-3.3, 7.64, 30.06], [4.96, 0.95, 6.9], [3.3, 1.9, 8.57], [4.95, 0.95, 10.23], [3.3, 1.9, 13.54], [4.95, 0.95, 15.21], [3.3, 1.9, 16.88], [4.95, 0.95, 20.09], [3.3, 1.9, 21.75], [4.95, 0.95, 23.42], [3.26, 1.95, 26.73], [4.93, 0.98, 28.36], [3.31, 1.96, 30.01], [3.31, 3.8, 6.9], [1.65, 4.76, 8.57], [3.3, 3.8, 10.23], [1.65, 4.76, 13.54], [3.3, 3.81, 15.21], [1.65, 4.76, 16.88], [3.3, 3.81, 20.09], [1.65, 4.76, 21.75], [3.3, 3.81, 23.42], [1.62, 4.8, 26.72], [3.29, 3.88, 28.39], [1.63, 4.81, 30.04], [1.66, 6.66, 6.9], [0.0, 7.61, 8.57], [1.65, 6.66, 10.23], [-0.0, 7.62, 13.54], [1.65, 6.67, 15.21], [-0.0, 7.62, 16.88], [1.65, 6.67, 20.09], [-0.0, 7.62, 21.75], [1.65, 6.67, 23.42], [-0.02, 7.66, 26.69], [1.61, 6.72, 28.38], [-0.02, 7.67, 30.05], [8.25, 0.95, 6.9], [6.6, 1.9, 8.57], [8.25, 0.95, 10.23], [6.6, 1.9, 13.54], [8.25, 0.95, 15.21], [6.6, 1.9, 16.88], [8.25, 0.95, 20.09], [6.6, 1.9, 21.75], [8.25, 0.95, 23.42], [6.59, 1.95, 26.73], [8.23, 1.0, 28.41], [6.54, 1.97, 30.01], [6.61, 3.8, 6.9], [4.95, 4.76, 8.57], [6.6, 3.8, 10.23], [4.95, 4.76, 13.54], [6.6, 3.81, 15.21], [4.95, 4.76, 16.88], [6.6, 3.81, 20.09], [4.95, 4.76, 21.75], [6.6, 3.81, 23.42], [4.93, 4.82, 26.72], [6.56, 3.88, 28.39], [4.93, 4.82, 30.08], [4.96, 6.66, 6.9], [3.3, 7.61, 8.57], [4.95, 6.66, 10.23], [3.3, 7.62, 13.54], [4.95, 6.67, 15.21], [3.3, 7.62, 16.88], [4.95, 6.67, 20.09], [3.3, 7.62, 21.75], [4.95, 6.67, 23.42], [3.28, 7.67, 26.74], [4.93, 6.71, 28.41], [3.25, 7.64, 30.06], [-0.01, 4.27, 54.54], [-0.01, 7.82, 54.05], [-2.49, 6.0, 53.46], [4.93, 1.82, 52.87], [7.41, 3.18, 52.35], [-2.48, 8.43, 51.42], [-0.02, 5.32, 51.08], [4.94, 1.92, 49.95], [7.41, 3.41, 49.35], [-0.01, 7.69, 49.21], [-2.49, 6.21, 48.55], [2.46, 1.04, 47.5], [-0.02, 4.15, 47.24], [-0.02, 7.55, 46.18], [-2.49, 6.07, 45.52], [4.93, 1.78, 45.39], [7.41, 3.27, 44.72], [-2.49, 8.44, 43.67], [-0.02, 5.32, 43.4], [4.93, 1.92, 42.35], [7.41, 3.41, 41.69], [-0.01, 7.69, 41.55], [-2.49, 6.21, 40.89], [2.46, 1.04, 39.83], [-0.02, 4.15, 39.57], [-0.02, 7.55, 38.52], [-2.49, 6.07, 37.85], [4.93, 1.78, 37.8], [7.39, 3.25, 37.15], [-2.37, 8.29, 35.85], [-0.0, 5.29, 35.56], [4.93, 2.02, 34.59], [7.47, 3.4, 34.25], [-0.02, 7.72, 33.83], [-2.52, 5.9, 32.77], [2.15, 0.96, 32.46], [4.94, 4.27, 54.54], [4.93, 7.82, 54.05], [2.46, 6.0, 53.46], [-0.02, 1.82, 52.87], [2.46, 3.18, 52.35], [2.46, 8.43, 51.42], [4.93, 5.32, 51.08], [-0.01, 1.92, 49.95], [2.46, 3.41, 49.35], [4.94, 7.69, 49.21], [2.46, 6.21, 48.55], [7.41, 1.04, 47.5], [4.93, 4.15, 47.24], [4.93, 7.55, 46.18], [2.46, 6.07, 45.52], [-0.02, 1.78, 45.39], [2.46, 3.27, 44.72], [2.46, 8.44, 43.67], [4.93, 5.32, 43.4], [-0.02, 1.92, 42.35], [2.46, 3.41, 41.69], [4.94, 7.69, 41.55], [2.46, 6.21, 40.89], [7.41, 1.04, 39.83], [4.93, 4.15, 39.57], [4.93, 7.55, 38.52], [2.46, 6.07, 37.85], [-0.02, 1.79, 37.94], [2.47, 3.25, 37.15], [2.34, 8.3, 35.85], [4.93, 5.32, 35.63], [-0.01, 1.95, 34.97], [2.4, 3.41, 34.25], [4.93, 7.76, 33.89], [2.49, 5.9, 32.76], [7.73, 0.97, 32.45]], "relaxed_positions_A": [[1.66, 0.95, 6.9], [0.0, 1.9, 8.57], [1.65, 0.95, 10.23], [0.0, 1.9, 13.54], [1.65, 0.95, 15.21], [0.0, 1.9, 16.88], [1.65, 0.95, 20.09], [0.0, 1.9, 21.75], [1.65, 0.95, 23.42], [-0.02, 1.95, 26.7], [1.62, 1.0, 28.37], [-0.02, 1.96, 30.08], [0.01, 3.8, 6.9], [-1.65, 4.76, 8.57], [0.0, 3.8, 10.23], [-1.65, 4.76, 13.54], [0.0, 3.81, 15.21], [-1.65, 4.76, 16.88], [0.0, 3.81, 20.09], [-1.65, 4.76, 21.75], [0.0, 3.81, 23.42], [-1.66, 4.8, 26.69], [-0.02, 3.85, 28.37], [-1.67, 4.82, 30.03], [-1.64, 6.66, 6.9], [-3.3, 7.61, 8.57], [-1.65, 6.66, 10.23], [-3.3, 7.62, 13.54], [-1.65, 6.67, 15.21], [-3.3, 7.62, 16.88], [-1.65, 6.67, 20.09], [-3.3, 7.62, 21.75], [-1.65, 6.67, 23.42], [-3.32, 7.67, 26.7], [-1.63, 6.73, 28.34], [-3.3, 7.64, 30.04], [4.96, 0.95, 6.9], [3.3, 1.9, 8.57], [4.95, 0.95, 10.23], [3.3, 1.9, 13.54], [4.95, 0.95, 15.21], [3.3, 1.9, 16.88], [4.95, 0.95, 20.09], [3.3, 1.9, 21.75], [4.95, 0.95, 23.42], [3.27, 1.96, 26.69], [4.93, 0.95, 28.32], [3.32, 1.97, 29.99], [3.31, 3.8, 6.9], [1.65, 4.76, 8.57], [3.3, 3.8, 10.23], [1.65, 4.76, 13.54], [3.3, 3.81, 15.21], [1.65, 4.76, 16.88], [3.3, 3.81, 20.09], [1.65, 4.76, 21.75], [3.3, 3.81, 23.42], [1.62, 4.8, 26.69], [3.3, 3.89, 28.35], [1.63, 4.81, 30.02], [1.66, 6.66, 6.9], [0.0, 7.61, 8.57], [1.65, 6.66, 10.23], [0.0, 7.62, 13.54], [1.65, 6.67, 15.21], [0.0, 7.62, 16.88], [1.65, 6.67, 20.09], [0.0, 7.62, 21.75], [1.65, 6.67, 23.42], [-0.02, 7.66, 26.62], [1.59, 6.73, 28.34], [-0.02, 7.67, 30.04], [8.25, 0.95, 6.9], [6.6, 1.9, 8.57], [8.25, 0.95, 10.23], [6.6, 1.9, 13.54], [8.25, 0.95, 15.21], [6.6, 1.9, 16.88], [8.25, 0.95, 20.09], [6.6, 1.9, 21.75], [8.25, 0.95, 23.42], [6.59, 1.96, 26.69], [8.24, 1.0, 28.37], [6.54, 1.97, 29.99], [6.61, 3.8, 6.9], [4.95, 4.76, 8.57], [6.6, 3.8, 10.23], [4.95, 4.76, 13.54], [6.6, 3.81, 15.21], [4.95, 4.76, 16.88], [6.6, 3.81, 20.09], [4.95, 4.76, 21.75], [6.6, 3.81, 23.42], [4.93, 4.83, 26.67], [6.56, 3.88, 28.35], [4.93, 4.82, 30.06], [4.96, 6.66, 6.9], [3.3, 7.61, 8.57], [4.95, 6.66, 10.23], [3.3, 7.62, 13.54], [4.95, 6.67, 15.21], [3.3, 7.62, 16.88], [4.95, 6.67, 20.09], [3.3, 7.62, 21.75], [4.95, 6.67, 23.42], [3.28, 7.67, 26.7], [4.93, 6.7, 28.37], [3.26, 7.64, 30.04], [-0.01, 4.24, 54.54], [-0.01, 7.79, 54.05], [-2.49, 5.97, 53.46], [4.93, 1.79, 52.88], [7.41, 3.15, 52.35], [-2.48, 8.4, 51.43], [-0.01, 5.29, 51.08], [4.94, 1.89, 49.95], [7.42, 3.38, 49.36], [-0.01, 7.66, 49.21], [-2.49, 6.18, 48.56], [2.46, 1.01, 47.5], [-0.01, 4.12, 47.24], [-0.01, 7.52, 46.18], [-2.49, 6.04, 45.52], [4.93, 1.75, 45.39], [7.41, 3.24, 44.72], [-2.49, 8.41, 43.67], [-0.01, 5.29, 43.41], [4.93, 1.89, 42.35], [7.42, 3.38, 41.69], [-0.01, 7.66, 41.55], [-2.49, 6.18, 40.89], [2.46, 1.01, 39.84], [-0.01, 4.12, 39.57], [-0.01, 7.52, 38.52], [-2.49, 6.04, 37.86], [4.94, 1.73, 37.7], [7.4, 3.24, 37.13], [-2.41, 8.34, 35.94], [-0.02, 5.28, 35.56], [4.94, 2.01, 34.56], [7.47, 3.35, 34.22], [-0.02, 7.72, 33.66], [-2.52, 5.88, 32.85], [2.2, 0.9, 32.49], [4.94, 4.24, 54.54], [4.94, 7.79, 54.05], [2.46, 5.97, 53.46], [-0.02, 1.79, 52.88], [2.46, 3.15, 52.35], [2.47, 8.4, 51.43], [4.94, 5.29, 51.08], [-0.01, 1.89, 49.95], [2.47, 3.38, 49.36], [4.94, 7.66, 49.21], [2.46, 6.18, 48.56], [7.41, 1.01, 47.5], [4.94, 4.12, 47.24], [4.94, 7.52, 46.18], [2.46, 6.04, 45.52], [-0.02, 1.75, 45.39], [2.46, 3.24, 44.72], [2.46, 8.41, 43.67], [4.94, 5.29, 43.41], [-0.02, 1.89, 42.35], [2.47, 3.38, 41.69], [4.94, 7.66, 41.55], [2.46, 6.18, 40.89], [7.41, 1.01, 39.84], [4.94, 4.12, 39.57], [4.94, 7.52, 38.52], [2.46, 6.04, 37.86], [-0.01, 1.75, 37.86], [2.46, 3.24, 37.14], [2.38, 8.34, 35.94], [4.93, 5.31, 35.64], [-0.01, 1.93, 34.9], [2.4, 3.36, 34.22], [4.93, 7.73, 33.79], [2.48, 5.88, 32.85], [7.67, 0.91, 32.48]], "largest_force_eV_per_A": 0.041}, "notes_on_the_results": {"warnings": ["Ca₂Si's bare levels, and so the dipole, are those of its partly filled plane, and may be far from a real surface's. So may the line-up, where the crystals hardly bond.", "In r²SCAN's narrower gaps the two crystals' bands overlap, so charge that passes between them may make the offsets too small."]}, "run_times": ["structure search with the learned potential PET-MAD and D3 (180 atoms): 154 s on 16 vCPUs (Intel Xeon).", "r²SCAN+rVV10 potentials and edges of a bulk crystal in our DFT code, 2 runs (6 to 12 atoms): 6 to 7 s each on 16 vCPUs (AMD EPYC).", "HSE06 band edges of a bulk crystal in our DFT code, 2 runs (6 to 12 atoms): 15 to 19 s each on 16 vCPUs (AMD EPYC, Intel Xeon).", "r²SCAN+rVV10 relaxation of a slab in our DFT code, 3 runs (72 to 180 atoms): 59 to 1,012 s each on 16 vCPUs (AMD EPYC).", "r²SCAN+rVV10 single point of a slab in our DFT code (180 atoms): 711 s on 60 vCPUs (Intel Xeon).", "r²SCAN+rVV10 single point of a slab in our DFT code, 2 runs (72 to 108 atoms): 87 to 235 s each on 16 vCPUs (AMD EPYC)."]}